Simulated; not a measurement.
{"material": "Pmn2₁ Cu₂HgSiS₄(110) on Pn-3m Cu₂O(111)", "family": "junctions of semiconductors and insulators", "design": {"substrate": "Cu2O", "film": "Cu2HgSiS4", "fit": 1}, "method": "One abrupt interface between two stoichiometric slabs in vacuum, at 0 K, with the film strained to the substrate. Indices are on the axes of each space group's standard setting. Each crystal was relaxed beforehand in r²SCAN+rVV10 in VASP. The learned potential PET-MAD ranked its faces and endings, and with D3 chose the arrangement, and but for magnetic metals and some other magnets set the film's thinning and inner displacements and each slab's far face, which DFT holds as they are. r²SCAN+rVV10 in our DFT code (PAW, 480 eV, dipole correction) relaxed up to 6 Å on each side of the interface, and the same atoms of each slab alone, for up to three pairs of endings. The values are those of the pair with the highest work of separation less the cost of its two cuts, which is the potential's less what the bare slabs gain in DFT. Band edges are those of the unstrained bulk crystals in HSE06, plus any spin–orbit shift from r²SCAN in VASP, lined up by the atoms' potentials in each slab's middle, and followed to the interface along any field there.", "check_against_measurements": {"summary": "The valence offsets were compared with published measurements on 103 pairs, whatever face was measured, and the conduction offsets on 40, many of them derived from measured gaps. They were 0.91 and 0.93 eV off (root mean square). Half of the valence offsets were within 0.38 eV, but 19 missed by over 1 eV, and the worst by 3.9 eV. Sorted afterwards, those with a face that is said to be made neutral by a partly filled plane, or with a warning of a field, did no better than predicting no change, and those with a gap of over 6 eV were about 1.2 eV off. The work and the dipole are unchecked. About a fifth of the library was added after this comparison: most of its magnets, ordered alloys and semimetals, every crystal of over 24 atoms, and those with Pr, Nd or a noble gas.", "properties": {"valence offset": {"bar": "missed, with a mean error in a change of 0.92 eV, against a bar of 0.35 and 1.76 for predicting no change", "least_change_taken_as_resolved": "0.95 eV"}, "conduction offset": {"bar": "missed, with a mean error in a change of 0.70 eV, against a bar of 0.35 and 1.42 for predicting no change", "least_change_taken_as_resolved": "0.95 eV"}}}, "warnings": ["Nothing tests how far the two crystals would react in time, or whether this interface could be grown. Other faces, endings or oxygen contents can give very different values."], "substrate": {"formula": "Cu2O", "space_group": "Pn-3m", "lattice_lengths_A": [4.24, 4.24, 4.24], "face": "(111)", "cells_in_the_ending": 1, "outer_planes_before_relaxing": "O, Cu₄ at 0.6 Å, O at 1.2 Å, O at 2.4 Å", "on_the_relaxed_bare_face": "each element's outermost atom lies at a depth of 0.0 Å for O and 0.6 Å for Cu", "hse06_gap_eV": 1.95, "r2scan_rvv10_gap_without_spin_orbit_coupling_eV": 0.79, "spin_orbit_coupling_included": true, "bare_ionisation_energy_eV": 5.67, "bare_electron_affinity_eV": 3.72}, "film": {"formula": "Cu2HgSiS4", "space_group": "Pmn2_1", "lattice_lengths_A": [7.58, 6.42, 6.249], "face": "(110)", "cells_in_the_ending": 1, "outer_planes_before_relaxing": "HgS, CuS at 0.4 Å, CuS at 1.2 Å, SiS at 1.7 Å", "on_the_relaxed_bare_face": "each element's outermost atom lies at a depth of 0.0 Å for S, 0.6 Å for Hg, 1.0 Å for Cu and 1.6 Å for Si", "note": "The lattice lengths are the unstrained crystal's, and the bare levels the strained film's.", "hse06_gap_eV": 1.64, "r2scan_rvv10_gap_without_spin_orbit_coupling_eV": 0.74, "spin_orbit_coupling_included": true, "bare_ionisation_energy_eV": 5.77, "bare_electron_affinity_eV": 4.13}, "fit": "1 cell of Cu₂HgSiS₄(110) on 2 of Cu₂O(111), with [001] along [10-1], in 62.3 Å² and 188 atoms; the film is strained by +4.5% and −4.0% in the plane and −0.6% along its normal", "values": {"valence_offset_eV": -0.18, "conduction_offset_eV": -0.49, "work_of_separation_J_per_m2": 0.98, "shortest_distance_across_A": 2.03, "interface_dipole_eV": -0.08, "alignment": "staggered (type II), with the lower conduction edge in Cu₂HgSiS₄ and the higher valence edge in Cu₂O"}, "standard_errors": {}, "definitions": {"valence_offset_eV": "The film's valence edge less the substrate's.", "conduction_offset_eV": "The film's conduction edge less the substrate's.", "work_of_separation_J_per_m2": "The energy to part the interface into two relaxed slabs, with the film still strained.", "shortest_distance_across_A": "The shortest distance between an atom of the substrate and one of the film.", "interface_dipole_eV": "How far joining raises the film's levels against the substrate's, from where a common vacuum level puts them."}, "search": ["the learned potential PET-MAD, with D3's dispersion, relaxed 32 placings, and has a work of separation of 1.05 J/m² for this one", "Cu₂O ends, before relaxing and in one cell of its face, in O, Cu₄ at 0.6 Å, O at 1.2 Å, O at 2.4 Å", "Cu₂HgSiS₄ ends, before relaxing and in one cell of its face, in HgS, CuS at 0.4 Å, CuS at 1.2 Å, SiS at 1.7 Å"], "other_endings": [], "bonding": "shortest distance across 2.03 Å (Cu–O, the film's atom first); contacts within 1.17 times their covalent radii and 0.7 Å of both atoms' shortest: Cu–O 3.2 per nm² at 2.03–2.11 Å, S–Cu 3.2 per nm² at 2.15–2.17 Å, Hg–Cu 3.2 per nm² at 2.78–2.90 Å", "structure": {"cell_A": [[5.996, 0.0, 0.0], [0.0, 10.385, 0.0], [0.0, 0.0, 60.48]], "symbols": "O Cu Cu Cu Cu O O Cu Cu Cu Cu O O Cu Cu Cu Cu O O Cu Cu Cu Cu O O Cu Cu Cu Cu O O Cu Cu Cu Cu O O Cu Cu Cu Cu O O Cu Cu Cu Cu O O Cu Cu Cu Cu O O Cu Cu Cu Cu O O Cu Cu Cu Cu O O Cu Cu Cu Cu O O Cu Cu Cu Cu O O Cu Cu Cu Cu O O Cu Cu Cu Cu O O Cu Cu Cu Cu O O Cu Cu Cu Cu O O Cu Cu Cu Cu O Hg S Cu S Cu S Si S S Si S Cu S Cu S Hg Hg S Cu S Cu S Si S S Si S Cu S Cu S Hg Hg S Cu S Cu S Si S S Si S Cu S Cu S Hg Hg S Cu S Cu S Si S S Si S Cu S Cu S Hg Hg S Cu S Cu S Si S S Si S Cu S Cu S Hg", "substrate_atoms": 108, "positions_from_the_learned_potential_A": [[3.0, 1.22, 7.67], [0.07, 2.36, 8.56], [4.49, 0.46, 8.34], [1.52, 0.42, 8.33], [2.97, 2.9, 8.34], [0.0, 9.88, 8.83], [5.98, 3.45, 10.12], [0.01, 10.15, 10.67], [1.47, 2.62, 10.8], [4.5, 2.6, 10.78], [2.99, 10.37, 10.69], [2.99, 1.71, 11.3], [0.0, 0.0, 12.5], [3.0, 1.73, 13.11], [4.5, 4.33, 13.11], [1.5, 4.33, 13.11], [6.0, 1.73, 13.11], [6.0, 3.46, 13.72], [3.0, 1.73, 14.95], [6.0, 3.46, 15.56], [4.5, 0.87, 15.56], [1.5, 0.87, 15.56], [3.0, 3.46, 15.56], [0.0, 0.0, 16.17], [0.0, 3.46, 17.4], [0.0, 0.0, 18.01], [1.5, 2.6, 18.01], [4.5, 2.6, 18.01], [3.0, -0.0, 18.01], [3.0, 1.73, 18.62], [0.0, 0.0, 19.84], [3.0, 1.73, 20.46], [4.5, 4.33, 20.46], [1.5, 4.33, 20.46], [0.0, 1.73, 20.46], [0.0, 3.46, 21.07], [3.0, 1.73, 22.29], [0.0, 3.46, 22.9], [4.5, 0.87, 22.9], [1.5, 0.87, 22.9], [3.0, 3.46, 22.9], [6.0, 0.0, 23.51], [5.99, 3.42, 24.72], [0.02, 10.31, 25.34], [1.5, 2.54, 25.34], [4.47, 2.55, 25.33], [3.0, 0.0, 25.45], [2.99, 1.72, 26.09], [0.02, 10.24, 27.17], [3.2, 2.11, 27.92], [4.53, 4.35, 27.42], [1.45, 4.31, 27.32], [5.94, 1.64, 27.52], [5.99, 3.38, 28.0], [0.0, 6.42, 7.67], [3.07, 7.55, 8.56], [1.49, 5.65, 8.34], [4.52, 5.62, 8.33], [5.97, 8.1, 8.34], [3.0, 4.69, 8.83], [2.98, 8.64, 10.12], [3.0, 4.96, 10.67], [4.47, 7.81, 10.8], [1.5, 7.79, 10.78], [5.99, 5.17, 10.69], [5.98, 6.9, 11.3], [3.0, 5.19, 12.5], [0.0, 6.92, 13.11], [1.5, 9.52, 13.11], [4.5, 9.52, 13.11], [3.0, 6.92, 13.11], [3.0, 8.65, 13.72], [0.0, 6.92, 14.95], [3.0, 8.65, 15.56], [1.5, 6.06, 15.56], [4.5, 6.06, 15.56], [6.0, 8.65, 15.56], [3.0, 5.19, 16.17], [3.0, 8.65, 17.4], [3.0, 5.19, 18.01], [4.5, 7.79, 18.01], [1.5, 7.79, 18.01], [0.0, 5.19, 18.01], [0.0, 6.92, 18.62], [3.0, 5.19, 19.84], [0.0, 6.92, 20.46], [1.5, 9.52, 20.46], [4.5, 9.52, 20.46], [3.0, 6.92, 20.46], [3.0, 8.65, 21.07], [0.0, 6.92, 22.29], [3.0, 8.65, 22.9], [1.5, 6.06, 22.9], [4.5, 6.06, 22.9], [0.0, 8.65, 22.9], [3.0, 5.19, 23.47], [3.0, 8.7, 24.73], [3.02, 5.3, 25.29], [4.49, 7.83, 25.35], [1.5, 7.82, 25.34], [5.98, 5.2, 25.26], [5.99, 6.94, 25.91], [2.99, 5.34, 27.11], [0.18, 6.66, 27.75], [1.54, 9.41, 27.81], [4.45, 9.47, 27.73], [3.0, 7.08, 27.76], [3.04, 8.72, 28.59], [0.91, 0.76, 52.25], [3.29, 0.31, 52.81], [3.78, 2.27, 51.85], [5.85, 2.98, 52.41], [0.97, 7.18, 51.03], [3.02, 7.36, 51.78], [3.69, 9.27, 51.26], [5.83, 9.13, 51.14], [2.74, 3.83, 50.67], [0.64, 3.61, 50.53], [5.8, 5.54, 50.16], [3.52, 5.93, 50.1], [2.94, 10.0, 49.36], [0.67, 10.31, 49.36], [0.2, 2.15, 48.98], [3.64, 2.06, 48.95], [0.69, 6.57, 47.92], [3.21, 6.5, 47.9], [3.68, 8.75, 47.61], [5.94, 8.99, 47.58], [0.68, 2.89, 46.88], [2.93, 3.07, 46.65], [3.69, 5.06, 46.36], [5.8, 4.89, 46.23], [2.81, 9.83, 45.82], [0.69, 9.66, 45.69], [5.92, 1.26, 45.42], [3.68, 1.46, 45.18], [2.93, 5.73, 44.48], [0.68, 5.98, 44.43], [0.22, 8.23, 44.15], [3.69, 8.17, 44.08], [0.69, 2.2, 43.12], [3.22, 2.16, 43.04], [3.68, 4.41, 42.74], [5.94, 4.65, 42.71], [0.68, 8.93, 42.02], [2.93, 9.12, 41.78], [3.69, 0.72, 41.49], [5.8, 0.55, 41.36], [2.81, 5.5, 40.95], [0.69, 5.32, 40.82], [5.92, 7.31, 40.55], [3.68, 7.51, 40.31], [2.93, 1.39, 39.61], [0.68, 1.64, 39.56], [0.22, 3.89, 39.28], [3.69, 3.83, 39.21], [0.69, 8.25, 38.25], [3.22, 8.2, 38.17], [3.68, 0.07, 37.88], [5.94, 0.31, 37.84], [0.68, 4.6, 37.15], [2.93, 4.78, 36.91], [3.69, 6.77, 36.63], [5.8, 6.6, 36.5], [2.81, 1.16, 36.08], [0.69, 0.98, 35.95], [5.92, 2.97, 35.68], [3.68, 3.17, 35.44], [2.93, 7.44, 34.74], [0.68, 7.69, 34.69], [0.23, 9.96, 34.38], [3.7, 9.86, 34.36], [0.63, 3.99, 33.38], [3.18, 3.77, 33.28], [3.63, 6.0, 33.05], [5.88, 6.41, 33.01], [0.66, 0.21, 32.2], [2.94, 0.36, 31.99], [3.7, 2.32, 31.76], [5.81, 2.26, 31.62], [2.79, 7.31, 31.4], [0.67, 7.25, 31.2], [5.97, 9.13, 30.62], [3.7, 9.19, 30.51], [2.88, 3.03, 29.87], [0.63, 3.38, 29.91], [0.27, 5.76, 29.71], [3.7, 5.49, 29.96]], "relaxed_positions_A": [[3.0, 1.22, 7.67], [0.07, 2.36, 8.56], [4.49, 0.46, 8.34], [1.52, 0.42, 8.33], [2.97, 2.9, 8.34], [0.0, 9.88, 8.83], [5.98, 3.45, 10.12], [0.01, 10.15, 10.67], [1.47, 2.62, 10.8], [4.5, 2.6, 10.78], [2.99, 10.37, 10.69], [2.99, 1.71, 11.3], [0.0, 0.0, 12.5], [3.0, 1.73, 13.11], [4.5, 4.33, 13.11], [1.5, 4.33, 13.11], [6.0, 1.73, 13.11], [6.0, 3.46, 13.72], [3.0, 1.73, 14.95], [6.0, 3.46, 15.56], [4.5, 0.87, 15.56], [1.5, 0.87, 15.56], [3.0, 3.46, 15.56], [0.0, 0.0, 16.17], [0.0, 3.46, 17.4], [0.0, 0.0, 18.01], [1.5, 2.6, 18.01], [4.5, 2.6, 18.01], [3.0, 0.0, 18.01], [3.0, 1.73, 18.62], [0.0, 0.0, 19.84], [3.0, 1.73, 20.46], [4.5, 4.33, 20.46], [1.5, 4.33, 20.46], [0.0, 1.73, 20.46], [0.0, 3.46, 21.07], [3.0, 1.73, 22.29], [0.0, 3.46, 22.9], [4.5, 0.87, 22.9], [1.5, 0.87, 22.9], [3.0, 3.46, 22.9], [6.0, 0.0, 23.51], [5.99, 3.42, 24.72], [0.03, 10.32, 25.34], [1.51, 2.53, 25.34], [4.48, 2.54, 25.33], [3.01, 0.01, 25.43], [3.0, 1.72, 26.09], [0.04, 10.22, 27.18], [3.17, 2.08, 27.94], [4.53, 4.34, 27.41], [1.45, 4.28, 27.33], [5.96, 1.62, 27.54], [5.98, 3.36, 28.02], [0.0, 6.42, 7.67], [3.07, 7.55, 8.56], [1.49, 5.65, 8.34], [4.52, 5.62, 8.33], [5.97, 8.1, 8.34], [3.0, 4.69, 8.83], [2.98, 8.64, 10.12], [3.0, 4.96, 10.67], [4.47, 7.81, 10.8], [1.5, 7.79, 10.78], [5.99, 5.17, 10.69], [5.98, 6.9, 11.3], [3.0, 5.19, 12.5], [0.0, 6.92, 13.11], [1.5, 9.52, 13.11], [4.5, 9.52, 13.11], [3.0, 6.92, 13.11], [3.0, 8.65, 13.72], [0.0, 6.92, 14.95], [3.0, 8.65, 15.56], [1.5, 6.06, 15.56], [4.5, 6.06, 15.56], [6.0, 8.65, 15.56], [3.0, 5.19, 16.17], [3.0, 8.65, 17.4], [3.0, 5.19, 18.01], [4.5, 7.79, 18.01], [1.5, 7.79, 18.01], [0.0, 5.19, 18.01], [0.0, 6.92, 18.62], [3.0, 5.19, 19.84], [0.0, 6.92, 20.46], [1.5, 9.52, 20.46], [4.5, 9.52, 20.46], [3.0, 6.92, 20.46], [3.0, 8.65, 21.07], [0.0, 6.92, 22.29], [3.0, 8.65, 22.9], [1.5, 6.06, 22.9], [4.5, 6.06, 22.9], [0.0, 8.65, 22.9], [3.0, 5.19, 23.48], [3.0, 8.69, 24.73], [3.01, 5.29, 25.29], [4.5, 7.82, 25.34], [1.5, 7.82, 25.33], [5.99, 5.2, 25.26], [6.0, 6.94, 25.92], [2.98, 5.33, 27.12], [0.18, 6.64, 27.76], [1.57, 9.42, 27.82], [4.47, 9.47, 27.76], [3.02, 7.07, 27.77], [3.05, 8.71, 28.59], [0.91, 0.76, 52.28], [3.29, 0.31, 52.84], [3.77, 2.28, 51.88], [5.85, 2.99, 52.44], [0.97, 7.18, 51.06], [3.02, 7.36, 51.81], [3.69, 9.27, 51.29], [5.83, 9.13, 51.18], [2.74, 3.84, 50.7], [0.63, 3.61, 50.56], [5.79, 5.54, 50.2], [3.52, 5.93, 50.13], [2.94, 10.0, 49.39], [0.67, 10.31, 49.39], [0.2, 2.15, 49.01], [3.64, 2.06, 48.98], [0.69, 6.58, 47.96], [3.21, 6.5, 47.93], [3.68, 8.75, 47.65], [5.93, 8.99, 47.61], [0.68, 2.89, 46.92], [2.92, 3.07, 46.68], [3.68, 5.06, 46.4], [5.8, 4.89, 46.27], [2.8, 9.84, 45.85], [0.69, 9.66, 45.73], [5.92, 1.27, 45.45], [3.67, 1.46, 45.21], [2.93, 5.73, 44.51], [0.68, 5.98, 44.46], [0.22, 8.23, 44.18], [3.69, 8.17, 44.11], [0.69, 2.2, 43.15], [3.22, 2.16, 43.07], [3.68, 4.41, 42.78], [5.93, 4.65, 42.74], [0.68, 8.94, 42.05], [2.92, 9.12, 41.81], [3.68, 0.73, 41.53], [5.8, 0.56, 41.4], [2.8, 5.5, 40.98], [0.69, 5.32, 40.86], [5.92, 7.31, 40.58], [3.67, 7.51, 40.34], [2.93, 1.39, 39.64], [0.68, 1.64, 39.59], [0.22, 3.89, 39.31], [3.69, 3.83, 39.24], [0.69, 8.25, 38.28], [3.22, 8.21, 38.2], [3.68, 0.07, 37.91], [5.93, 0.32, 37.87], [0.68, 4.6, 37.18], [2.92, 4.78, 36.94], [3.68, 6.77, 36.66], [5.8, 6.6, 36.53], [2.8, 1.16, 36.11], [0.69, 0.98, 35.99], [5.92, 2.98, 35.71], [3.67, 3.17, 35.47], [2.93, 7.44, 34.77], [0.68, 7.69, 34.72], [0.22, 9.97, 34.41], [3.69, 9.87, 34.36], [0.62, 3.98, 33.39], [3.17, 3.78, 33.3], [3.64, 6.02, 33.07], [5.88, 6.42, 33.04], [0.66, 0.25, 32.24], [2.93, 0.36, 32.02], [3.68, 2.33, 31.77], [5.8, 2.27, 31.63], [2.78, 7.3, 31.41], [0.65, 7.26, 31.22], [5.97, 9.15, 30.67], [3.71, 9.18, 30.55], [2.86, 3.02, 29.88], [0.62, 3.41, 29.94], [0.22, 5.78, 29.72], [3.67, 5.47, 29.94]], "largest_force_eV_per_A": 0.028}, "run_times": ["structure search with the learned potential PET-MAD and D3 (188 atoms): 367 s on 16 vCPUs (Intel Xeon).", "r²SCAN+rVV10 potentials and edges of a bulk crystal in our DFT code, 2 runs (6 to 16 atoms): 6 to 8 s each on 16 vCPUs (AMD EPYC).", "HSE06 band edges of a bulk crystal in our DFT code, 2 runs (6 to 16 atoms): 9 s each on 16 vCPUs (AMD EPYC).", "r²SCAN+rVV10 relaxation of a slab in our DFT code, 3 runs (80 to 188 atoms): 129 to 607 s each on 16 vCPUs (AMD EPYC).", "r²SCAN+rVV10 single point of a slab in our DFT code, 3 runs (80 to 188 atoms): 54 to 313 s each on 16 vCPUs (AMD EPYC)."]}